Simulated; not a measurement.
{"property": "segregation of a dopant, solute or vacancy to a planar fault", "host": "Au", "host_structure": "fcc", "fault": "top of the slip by 1/6[1 1 -2] on (1 1 1)", "guest": "Pt on a site of Au", "series": ["Guests on sites of Au at the top of the slip by 1/6[1 1 -2] on (1 1 1) in fcc Au"], "definition": "A segregation energy is that of the cell with the guest at a site, less that with it at the reference, 10.8 Å from the fault's middle. A negative one means that the fault binds the guest. The crystal has slipped by 0.55 of the vector, where its energy is highest, so a negative one lowers the barrier to slip.", "method": "r²SCAN, with plane waves and PAW, in a fixed periodic cell of 108 sites, in which the faults lie 22 Å apart and the guest 10.1 Å from its images. The learned potential PET-MAD, which knows no charge, relaxed 15 starts, with the guest or its neighbours pushed off each site. r²SCAN relaxed every atom, from each ideal site, keeping each start's symmetry, with each atomic plane's centre held sideways. The plane waves faded out smoothly about a cutoff of 570 eV, with Gaussian smearing of 0.2 eV, and energies are taken to zero width. It was relaxed on 4×4×1 k-points, and its energy is on 6×6×2. The DFT code's search for lower electronic states ran on each final structure, on the coarser mesh, and included magnetic ones. PBEsol and RPBE repeated the main sites as single points on r²SCAN's structures, at 330 and 330 eV. The structures were scaled by 0.990 for PBEsol and 1.018 for RPBE, which brings the pure host to that functional's own volume. There is no spin–orbit coupling, and no vibration or temperature. Neighbours are listed out to 3.56 Å, or to 1.22 times the nearest one's distance if that is more.", "known_errors": "These segregation energies haven't been checked against measurements. Wider or longer cells, or denser k-meshes, moved the energies of ten substitutional solutes in nonmagnetic elemental metals by 0.005 eV (5%) on average, and at most by 0.02. Larger cells weren't tried in compounds. A search with three times the starts and no symmetry changed one of 13 cases drawn at random, none of them an interstitial, by over 0.01 eV. That was Ni in TiN, by 0.06, which can leave its site in several directions. A metal's expansion is an estimate, corrected by the finer mesh's stress and a guessed stiffness, and can differ by 0.05 Å from its relaxed structure's.", "segregation_energy_on_the_site_nearest_the_fault's_middle_eV": {"r2SCAN": 0.06, "PBEsol": 0.063, "RPBE": 0.054}, "agreement": "The methods agree on the sign. They span 0.009, or 15% of their mean size.", "lowest_site_near_the_fault": {"height_ang": -6.0, "segregation_energy_eV": {"r2SCAN": 0.005, "PBEsol": 0.007, "RPBE": 0.004}}, "sites": [{"height_ang": -1.23, "segregation_energy_eV": {"r2SCAN": 0.06, "PBEsol": 0.063, "RPBE": 0.054}, "r2SCAN": {"without_the_guest": {"neighbours_ang": "2 Au at 2.857, 6 Au at 2.916, 3 Au at 2.924, 1 Au at 3.462", "bader_charge_e": 0.0}, "neighbours_ang": "2 Au at 2.832, 4 Au at 2.886, 3 Au at 2.890, 2 Au at 2.900, 1 Au at 3.489", "move_off_the_site_ang": 0.02, "bader_charge_e": -0.12, "segregation_on_the_coarser_mesh_eV": 0.038}}, {"height_ang": -3.62, "segregation_energy_eV": {"r2SCAN": 0.023, "PBEsol": 0.025, "RPBE": 0.019}, "r2SCAN": {"without_the_guest": {"neighbours_ang": "9 Au at 2.916, 3 Au at 2.924", "bader_charge_e": 0.0}, "neighbours_ang": "3 Au at 2.886, 4 Au at 2.893, 5 Au at 2.900", "move_off_the_site_ang": 0.01, "bader_charge_e": -0.12, "segregation_on_the_coarser_mesh_eV": 0.019}}, {"height_ang": -6.0, "segregation_energy_eV": {"r2SCAN": 0.005, "PBEsol": 0.007, "RPBE": 0.004}, "r2SCAN": {"without_the_guest": {"neighbours_ang": "12 Au at 2.916", "bader_charge_e": 0.0}, "neighbours_ang": "6 Au at 2.891, 6 Au at 2.896", "move_off_the_site_ang": 0.0, "bader_charge_e": -0.12, "segregation_on_the_coarser_mesh_eV": 0.008}}, {"height_ang": -8.38, "segregation_energy_eV": {"r2SCAN": 0.001}, "r2SCAN": {"without_the_guest": {"neighbours_ang": "12 Au at 2.916", "bader_charge_e": 0.0}, "neighbours_ang": "12 Au at 2.893", "move_off_the_site_ang": 0.0, "bader_charge_e": -0.12, "segregation_on_the_coarser_mesh_eV": 0.001}}, {"height_ang": -10.76, "role": "the reference", "stands_at_eV": 0.0, "r2SCAN": {"without_the_guest": {"neighbours_ang": "12 Au at 2.917", "bader_charge_e": 0.0}, "neighbours_ang": "12 Au at 2.893", "move_off_the_site_ang": 0.0, "bader_charge_e": -0.12}}], "change_in_the_fault's_energy_for_each_percent_of_those_sites_mJ_per_m2": {"about": "It's an estimate for dilute guests spread at random, with no segregation. One part sums the energies on the 6 atomic planes of Au nearest the fault, and is uncertain by about 0.7, from the reference alone. The other is from the fault's own stress, as each per cent changes the lattice by −0.051%, taken as alike along all axes.", "r2SCAN": 2.6, "its_parts": {"from_the_sites": 3.8, "from_the_lattice": -1.3}}, "relaxation_volume_at_the_reference_from_the_cell's_pressure_r2SCAN_ang3": -2.7, "clean_fault_r2SCAN": {"energy_mJ_per_m2": 76.1, "expansion_along_the_normal_ang": 0.09, "volume_for_each_site_ang3": 17.62}, "perfect_crystal_r2SCAN": {"space_group": "Fm-3m (225)", "unstrained_cell_to_which_the_indices_refer": {"a_ang": 4.124, "b_ang": 4.124, "c_ang": 4.124, "alpha": 90.0, "beta": 90.0, "gamma": 90.0}, "bulk_modulus_at_fixed_shape_and_sites_GPa": 154}, "structures_r2SCAN": {"about": "The atoms are those nearest the guest, in Å from it, with z along the fault's normal.", "cell_ang": [[8.749, -5.051, 0.0], [0.0, 10.103, 0.0], [0.802, 0.463, 21.524]], "at_a_height_of_-1.23_ang": ["Pt 0.000 0.000 0.000", "Au 0.783 -1.209 2.438", "Au -0.655 1.283 2.438", "Au 1.440 2.498 0.026", "Au 2.884 -0.002 0.026", "Au 1.443 -0.839 -2.357", "Au -0.005 1.669 -2.357", "Au -1.443 -2.504 0.026", "Au -2.890 0.002 0.026", "Au -1.452 -0.838 -2.356", "Au 1.442 -2.516 0.011", "Au -1.458 2.506 0.011", "Au -2.126 -1.227 2.480", "Au 2.265 1.308 2.479", "Au 2.925 1.689 -2.374", "Au -0.005 -3.385 -2.374", "Au -2.934 1.688 -2.374", "Au -0.660 -3.753 2.472", "Au -3.580 1.305 2.472", "Au 3.714 -1.223 2.473", "Au 0.798 3.828 2.473", "Au -0.658 -0.380 4.856", "Au 2.254 -3.741 2.465", "Au -2.112 3.822 2.465", "Au 1.455 0.840 -4.746", "Au -0.004 -1.688 -4.747", "Au 2.904 -3.369 -2.366", "Au -1.466 4.200 -2.366", "Au -1.464 0.840 -4.747", "Au -4.372 -0.838 -2.361"], "at_the_reference": ["Pt 0.000 0.000 0.000", "Au 1.446 0.835 2.361", "Au -1.446 -0.835 -2.361", "Au 0.000 -1.669 2.360", "Au 1.446 -0.834 -2.360", "Au -1.446 0.834 2.360", "Au 0.000 1.669 -2.360", "Au 1.447 -2.507 0.000", "Au -1.447 2.507 0.000", "Au 1.448 2.507 0.000", "Au 2.895 0.000 0.000", "Au -1.448 -2.507 0.000", "Au -2.895 0.000 0.000", "Au 2.926 1.689 -2.384", "Au -2.926 -1.689 2.384", "Au 0.000 -3.379 -2.384", "Au 2.926 -1.689 2.384", "Au -2.926 1.689 -2.384", "Au 0.000 3.379 2.384", "Au 1.460 -4.202 2.376", "Au 2.909 -3.365 -2.376", "Au -2.909 3.365 2.376", "Au -1.460 4.202 -2.376", "Au 1.458 0.842 -4.755", "Au 2.910 3.366 2.376", "Au -4.370 -0.837 -2.376", "Au 4.370 0.837 2.376", "Au -2.910 -3.366 -2.376", "Au -1.458 -0.842 4.755", "Au 1.458 -0.842 4.755"]}, "run_times": ["r²SCAN relaxation of the perfect crystal, in the DFT code (1 atoms): 12 s on 8 vCPUs (AMD EPYC).", "r²SCAN single points of the perfect crystal, in the DFT code (9 atoms): 137 s on 8 vCPUs (AMD EPYC).", "r²SCAN relaxations and single points along a slip, in the DFT code, 2 runs (9 atoms): 99 to 1,285 s each on 16 vCPUs (AMD EPYC).", "a search of a guest's sites and forms on the learned potential PET-MAD (108 atoms): 27 s on 16 vCPUs (Intel Xeon).", "r²SCAN runs of the wide cell without a guest, in the DFT code, 2 runs (108 atoms): 152 to 742 s each on 16 vCPUs (AMD EPYC, Intel Xeon).", "r²SCAN relaxation and single point of a guest at one site, in the DFT code, 5 runs (108 atoms): 1,580 to 3,045 s each on 16 vCPUs (AMD EPYC, Intel Xeon, Intel Xeon Platinum 8488C).", "PBEsol search for the perfect crystal's volume, in the DFT code (1 atoms): 5 s on 8 vCPUs (AMD EPYC).", "PBEsol single points on r²SCAN's structures, in the DFT code, 4 runs (108 atoms): 569 to 1,063 s each on 16 vCPUs (AMD EPYC 9755, Intel Xeon, Intel Xeon 6975P-C).", "RPBE search for the perfect crystal's volume, in the DFT code (1 atoms): 5 s on 8 vCPUs (AMD EPYC).", "RPBE single points on r²SCAN's structures, in the DFT code, 4 runs (108 atoms): 580 to 924 s each on 16 vCPUs (AMD EPYC 9755, Intel Xeon, Intel Xeon 6975P-C)."]}